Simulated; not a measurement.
{"material": "P4₂/nmc HfO₂(001) on F-43m TiNiSn(100)", "family": "junctions of semiconductors and insulators", "design": {"substrate": "TiNiSn", "film": "HfO2 P4_2/nmc", "fit": 1}, "method": "One abrupt interface between two stoichiometric slabs in vacuum, at 0 K, with the film strained to the substrate. Indices are on the axes of each space group's standard setting. Each crystal was relaxed beforehand in r²SCAN+rVV10 in VASP. The learned potential PET-MAD ranked its faces and endings, and with D3 chose the arrangement, and but for magnetic metals and some other magnets set the film's thinning and inner displacements and each slab's far face, which DFT holds as they are. r²SCAN+rVV10 in our DFT code (PAW, 480 eV, dipole correction) relaxed up to 6 Å on each side of the interface, and the same atoms of each slab alone, for up to three pairs of endings. The values are those of the pair with the highest work of separation less the cost of its two cuts, which is the potential's less what the bare slabs gain in DFT. Band edges are those of the unstrained bulk crystals in HSE06, plus any spin–orbit shift from r²SCAN in VASP, lined up by the atoms' potentials in each slab's middle, and followed to the interface along any field there.", "check_against_measurements": {"summary": "The valence offsets were compared with published measurements on 103 pairs, whatever face was measured, and the conduction offsets on 40, many of them derived from measured gaps. They were 0.91 and 0.93 eV off (root mean square). Half of the valence offsets were within 0.38 eV, but 19 missed by over 1 eV, and the worst by 3.9 eV. Sorted afterwards, those with a face that is said to be made neutral by a partly filled plane, or with a warning of a field, did no better than predicting no change, and those with a gap of over 6 eV were about 1.2 eV off. The work and the dipole are unchecked. About a fifth of the library was added after this comparison: most of its magnets, ordered alloys and semimetals, every crystal of over 24 atoms, and those with Pr, Nd or a noble gas.", "properties": {"valence offset": {"bar": "missed, with a mean error in a change of 0.92 eV, against a bar of 0.35 and 1.76 for predicting no change", "least_change_taken_as_resolved": "0.95 eV"}, "conduction offset": {"bar": "missed, with a mean error in a change of 0.70 eV, against a bar of 0.35 and 1.42 for predicting no change", "least_change_taken_as_resolved": "0.95 eV"}}}, "known_limit": "Our DFT code often warns that a k-mesh, which is shifted off Γ, lacks the crystal's symmetry. For 107 bulk crystals with that warning, the HSE06 gaps were within 0.1 eV of VASP's. Its effect on the slabs is untested.", "warnings": ["Nothing tests how far the two crystals would react in time, or whether this interface could be grown. Other faces, endings or oxygen contents can give very different values."], "caution": "Some of these results are doubtful; see the notes after them.", "substrate": {"formula": "TiNiSn", "space_group": "F-43m", "lattice_lengths_A": [5.893, 5.893, 5.893], "face": "(100)", "cells_in_the_ending": 2, "outer_planes_before_relaxing": "Ni, Ti₂Sn₂ at 1.5 Å, Ni₂ at 2.9 Å", "on_the_relaxed_bare_face": "each element's outermost atom lies at a depth of 0.0 Å for Ni, 1.1 Å for Sn and 1.3 Å for Ti", "hse06_gap_eV": 0.6, "r2scan_rvv10_gap_without_spin_orbit_coupling_eV": 0.54, "spin_orbit_coupling_included": true, "bare_ionisation_energy_eV": 4.63, "bare_electron_affinity_eV": 4.03}, "film": {"formula": "HfO2", "space_group": "P4_2/nmc", "lattice_lengths_A": [3.564, 3.564, 5.152], "face": "(001)", "cells_in_the_ending": 1, "outer_planes_before_relaxing": "O, Hf at 1.0 Å, O at 2.1 Å, O at 2.6 Å", "on_the_relaxed_bare_face": "each element's outermost atom lies at a depth of 0.0 Å for O and 0.8 Å for Hf", "note": "The lattice lengths are the unstrained crystal's, and the bare levels the strained film's.", "hse06_gap_eV": 6.3, "r2scan_rvv10_gap_without_spin_orbit_coupling_eV": 5.16, "spin_orbit_coupling_included": true, "bare_ionisation_energy_eV": 8.66, "bare_electron_affinity_eV": 2.36}, "fit": "5 cells of HfO₂(001) on 4 of TiNiSn(100), with [120] along [01-1], in 69.5 Å² and 201 atoms; the film is strained by +4.6% and +4.6% in the plane and −1.7% along its normal", "values": {"valence_offset_eV": -3.93, "conduction_offset_eV": 1.78, "work_of_separation_J_per_m2": 1.59, "shortest_distance_across_A": 1.92, "interface_dipole_eV": 0.1, "alignment": "straddling (type I), with the lower conduction edge in TiNiSn and the higher valence edge in TiNiSn"}, "standard_errors": {}, "definitions": {"valence_offset_eV": "The film's valence edge less the substrate's.", "conduction_offset_eV": "The film's conduction edge less the substrate's.", "work_of_separation_J_per_m2": "The energy to part the interface into two relaxed slabs, with the film still strained.", "shortest_distance_across_A": "The shortest distance between an atom of the substrate and one of the film.", "interface_dipole_eV": "How far joining raises the film's levels against the substrate's, from where a common vacuum level puts them."}, "search": ["the learned potential PET-MAD, with D3's dispersion, relaxed 32 placings, and has a work of separation of 1.58 J/m² for this one", "TiNiSn(100) is made neutral by a partly filled outer plane, and ends, before relaxing and in 2 cells of its face, in Ni, Ti₂Sn₂ at 1.5 Å, Ni₂ at 2.9 Å", "HfO₂ ends, before relaxing and in one cell of its face, in O, Hf at 1.0 Å, O at 2.1 Å, O at 2.6 Å"], "other_endings": [], "bonding": "shortest distance across 1.92 Å (O–Ti, the film's atom first); contacts within 1.17 times their covalent radii and 0.7 Å of both atoms' shortest: O–Ti 5.8 per nm² at 1.92–2.19 Å, O–Ni 1.4 per nm² at 1.96 Å, Hf–Ni 1.4 per nm² at 2.59 Å, Hf–Sn 4.3 per nm² at 3.15–3.53 Å", "structure": {"cell_A": [[0.0, 8.334, 0.0], [-8.334, 0.0, 0.0], [0.0, 0.0, 56.0]], "symbols": "Ni Ti Sn Ti Sn Ni Ni Ti Sn Ti Sn Ni Ni Ti Sn Ti Sn Ni Ni Ti Sn Ti Sn Ni Ni Ti Sn Ti Sn Ni Ni Ti Sn Ti Sn Ni Ni Ti Sn Ti Sn Ni Ni Ti Sn Ti Sn Ni Ni Ti Sn Ti Sn Ni Ni Ti Sn Ti Sn Ni Ni Ti Sn Ti Sn Ni Ni Ti Sn Ti Sn Ni Ni Ti Sn Ti Sn Ni Ni Ti Sn Ti Sn Ni Ni Ti Sn Ti Sn Ni Ni Ti Sn Ti Sn Ni O Hf O O Hf O O Hf O O Hf O O Hf O O Hf O O Hf O O Hf O O Hf O O Hf O O Hf O O Hf O O Hf O O Hf O O Hf O O Hf O O Hf O O Hf O O Hf O O Hf O O Hf O O Hf O O Hf O O Hf O O Hf O O Hf O O Hf O O Hf O O Hf O O Hf O O Hf O O Hf O O Hf O O Hf O O Hf O", "substrate_atoms": 96, "positions_from_the_learned_potential_A": [[-8.33, 6.25, 7.32], [-1.96, 6.26, 8.66], [-0.0, 3.99, 8.4], [-2.21, 2.09, 8.66], [-4.17, 4.35, 8.41], [-2.08, 4.17, 10.0], [-6.25, 4.17, 10.0], [-4.17, 4.17, 11.45], [-6.25, 6.25, 11.51], [-8.33, 4.16, 11.45], [-6.25, 2.08, 11.51], [0.0, 6.25, 12.95], [0.0, 2.08, 12.95], [-2.08, 6.25, 14.42], [0.0, 4.17, 14.42], [-2.08, 2.08, 14.42], [0.0, 0.0, 14.42], [-2.08, 4.17, 15.9], [-6.25, 4.17, 15.9], [-4.17, 4.17, 17.37], [-2.08, 2.08, 17.37], [0.0, 4.17, 17.37], [-6.25, 2.08, 17.37], [0.0, 6.25, 18.84], [0.0, 2.08, 18.84], [-2.08, 6.25, 20.32], [0.0, 4.17, 20.32], [-2.08, 2.08, 20.32], [0.0, 0.0, 20.32], [-2.08, 4.17, 21.79], [-6.25, 4.17, 21.79], [-4.17, 4.17, 23.26], [-2.08, 2.08, 23.26], [0.0, 4.17, 23.26], [-6.25, 2.08, 23.26], [0.0, 6.25, 24.74], [0.0, 2.08, 24.74], [-2.09, 6.25, 26.15], [-0.02, 4.17, 26.2], [-2.08, 2.07, 26.2], [-8.33, 8.33, 26.25], [-2.11, 4.12, 27.71], [-6.27, 4.18, 27.71], [-0.13, 8.3, 29.49], [-2.1, 2.02, 29.16], [-0.06, 4.15, 29.14], [-6.2, 2.11, 29.16], [-8.28, 2.1, 30.5], [-4.17, 2.08, 7.32], [-6.12, 2.09, 8.66], [-4.17, 8.15, 8.4], [-6.38, 6.25, 8.66], [-0.0, 0.18, 8.41], [-6.25, 8.33, 10.0], [-2.08, 8.33, 10.0], [-8.33, 0.0, 11.45], [-2.09, 2.08, 11.51], [-4.17, 8.33, 11.45], [-2.08, 6.25, 11.51], [-4.17, 2.08, 12.95], [-4.17, 6.25, 12.95], [-6.25, 2.08, 14.42], [-4.17, 0.0, 14.42], [-6.25, 6.25, 14.42], [-4.17, 4.17, 14.42], [-6.25, 0.0, 15.9], [-2.08, 0.0, 15.9], [0.0, 0.0, 17.37], [-6.25, 6.25, 17.37], [-4.17, 0.0, 17.37], [-2.08, 6.25, 17.37], [-4.17, 2.08, 18.84], [-4.17, 6.25, 18.84], [-6.25, 2.08, 20.32], [-4.17, 0.0, 20.32], [-6.25, 6.25, 20.32], [-4.17, 4.17, 20.32], [-6.25, 0.0, 21.79], [-2.08, 0.0, 21.79], [0.0, 0.0, 23.26], [-6.25, 6.25, 23.26], [-4.17, 0.0, 23.26], [-2.08, 6.25, 23.26], [-4.17, 2.08, 24.74], [-4.17, 6.25, 24.74], [-6.26, 2.1, 26.21], [-4.16, 0.01, 26.19], [-6.26, 6.26, 26.14], [-4.19, 4.16, 26.24], [-6.23, 0.07, 27.64], [-2.08, 0.0, 27.65], [-4.08, 4.11, 29.32], [-6.55, 6.33, 28.94], [-4.19, 0.13, 29.12], [-2.23, 6.26, 29.01], [-4.39, 6.38, 30.25], [-2.38, 7.98, 48.68], [-3.24, 6.26, 47.87], [-4.78, 7.34, 47.1], [-2.02, 0.38, 45.97], [-3.54, 1.43, 45.16], [-4.64, 8.2, 44.31], [-2.52, 0.91, 43.36], [-3.67, 7.73, 42.45], [-5.34, 0.23, 41.46], [-2.84, 1.06, 40.9], [-4.51, 1.9, 39.91], [-5.34, 0.23, 38.92], [-2.84, 1.07, 38.37], [-3.67, 7.73, 37.38], [-5.18, 0.52, 36.36], [-2.57, 1.44, 35.69], [-4.32, 2.26, 34.88], [-4.81, 0.46, 33.85], [-2.24, 1.45, 32.93], [-2.53, 7.95, 32.12], [-4.35, 0.11, 31.18], [-4.05, 4.64, 48.68], [-4.9, 2.92, 47.87], [-6.45, 4.0, 47.1], [-3.69, 5.38, 45.97], [-5.21, 6.43, 45.16], [-6.3, 4.87, 44.31], [-4.19, 5.91, 43.36], [-5.34, 4.4, 42.45], [-7.01, 5.23, 41.46], [-4.51, 6.06, 40.9], [-6.17, 6.9, 39.91], [-7.01, 5.23, 38.92], [-4.5, 6.07, 38.37], [-5.34, 4.4, 37.38], [-6.89, 5.6, 36.33], [-4.24, 6.45, 35.62], [-5.94, 7.35, 34.79], [-6.42, 5.4, 33.76], [-3.51, 6.31, 32.95], [-4.65, 4.62, 32.6], [-5.83, 5.47, 31.27], [-7.38, 6.31, 48.68], [-8.24, 4.59, 47.87], [-1.45, 5.67, 47.1], [-7.02, 7.05, 45.97], [-0.21, 8.1, 45.16], [-1.3, 6.53, 44.31], [-7.53, 7.57, 43.36], [-0.34, 6.07, 42.45], [-2.01, 6.9, 41.46], [-7.84, 7.73, 40.9], [-1.17, 0.23, 39.91], [-2.01, 6.9, 38.92], [-7.84, 7.73, 38.37], [-0.34, 6.07, 37.38], [-1.88, 7.08, 36.41], [-7.58, 8.28, 35.57], [-0.88, 0.97, 34.71], [-1.51, 7.53, 33.9], [-6.9, 7.79, 32.88], [-7.71, 6.05, 31.97], [-0.75, 7.44, 31.27], [-0.71, 2.97, 48.68], [-1.57, 1.26, 47.87], [-3.11, 2.34, 47.1], [-0.35, 3.71, 45.97], [-1.87, 4.77, 45.16], [-2.97, 3.2, 44.31], [-0.86, 4.24, 43.36], [-2.01, 2.73, 42.45], [-3.67, 3.56, 41.46], [-1.18, 4.4, 40.9], [-2.84, 5.23, 39.91], [-3.67, 3.56, 38.92], [-1.17, 4.4, 38.37], [-2.01, 2.73, 37.38], [-3.67, 3.61, 36.45], [-1.0, 4.74, 35.82], [-2.39, 5.88, 34.74], [-3.12, 3.87, 33.93], [-0.74, 5.07, 33.3], [-1.61, 3.34, 32.33], [-3.34, 3.86, 31.24], [-5.71, 1.31, 48.68], [-6.57, 7.93, 47.87], [-8.11, 0.67, 47.1], [-5.35, 2.05, 45.97], [-6.88, 3.1, 45.16], [-7.97, 1.53, 44.31], [-5.86, 2.57, 43.36], [-7.01, 1.07, 42.45], [-0.34, 1.9, 41.46], [-6.18, 2.73, 40.9], [-7.84, 3.57, 39.91], [-0.34, 1.9, 38.92], [-6.17, 2.73, 38.37], [-7.01, 1.07, 37.38], [-0.18, 2.22, 36.35], [-6.01, 3.16, 35.65], [-7.67, 4.09, 34.86], [-0.05, 2.54, 33.7], [-5.4, 2.76, 33.03], [-5.89, 1.01, 32.08], [-0.11, 4.17, 31.09]], "relaxed_positions_A": [[-8.33, 6.25, 7.32], [-1.96, 6.26, 8.66], [-0.0, 3.99, 8.4], [-2.21, 2.09, 8.66], [-4.17, 4.35, 8.41], [-2.08, 4.17, 10.0], [-6.25, 4.17, 10.0], [-4.17, 4.17, 11.45], [-6.25, 6.25, 11.51], [-8.33, 4.16, 11.45], [-6.25, 2.08, 11.51], [0.0, 6.25, 12.95], [0.0, 2.08, 12.95], [-2.08, 6.25, 14.42], [0.0, 4.17, 14.42], [-2.08, 2.08, 14.42], [0.0, 0.0, 14.42], [-2.08, 4.17, 15.9], [-6.25, 4.17, 15.9], [-4.17, 4.17, 17.37], [-2.08, 2.08, 17.37], [0.0, 4.17, 17.37], [-6.25, 2.08, 17.37], [0.0, 6.25, 18.84], [0.0, 2.08, 18.84], [-2.08, 6.25, 20.32], [0.0, 4.17, 20.32], [-2.08, 2.08, 20.32], [0.0, 0.0, 20.32], [-2.08, 4.17, 21.79], [-6.25, 4.17, 21.79], [-4.17, 4.17, 23.26], [-2.08, 2.08, 23.26], [0.0, 4.17, 23.26], [-6.25, 2.08, 23.26], [0.0, 6.25, 24.74], [0.0, 2.08, 24.74], [-2.09, 6.26, 26.17], [-0.02, 4.17, 26.2], [-2.09, 2.08, 26.18], [-8.33, 8.34, 26.28], [-2.11, 4.15, 27.69], [-6.29, 4.21, 27.69], [-0.12, 8.32, 29.58], [-2.06, 2.04, 29.14], [-0.05, 4.18, 29.14], [-6.18, 2.16, 29.16], [-8.26, 2.05, 30.52], [-4.17, 2.08, 7.32], [-6.12, 2.09, 8.66], [-4.17, 8.15, 8.4], [-6.38, 6.25, 8.66], [-0.0, 0.18, 8.41], [-6.25, 8.33, 10.0], [-2.08, 8.33, 10.0], [-8.33, 0.0, 11.45], [-2.09, 2.08, 11.51], [-4.17, 8.33, 11.45], [-2.08, 6.25, 11.51], [-4.17, 2.08, 12.95], [-4.17, 6.25, 12.95], [-6.25, 2.08, 14.42], [-4.17, 0.0, 14.42], [-6.25, 6.25, 14.42], [-4.17, 4.17, 14.42], [-6.25, 0.0, 15.9], [-2.08, 0.0, 15.9], [0.0, 0.0, 17.37], [-6.25, 6.25, 17.37], [-4.17, 0.0, 17.37], [-2.08, 6.25, 17.37], [-4.17, 2.08, 18.84], [-4.17, 6.25, 18.84], [-6.25, 2.08, 20.32], [-4.17, 0.0, 20.32], [-6.25, 6.25, 20.32], [-4.17, 4.17, 20.32], [-6.25, 0.0, 21.79], [-2.08, 0.0, 21.79], [0.0, 0.0, 23.26], [-6.25, 6.25, 23.26], [-4.17, 0.0, 23.26], [-2.08, 6.25, 23.26], [-4.17, 2.08, 24.74], [-4.17, 6.25, 24.74], [-6.26, 2.11, 26.2], [-4.17, 0.01, 26.21], [-6.25, 6.27, 26.15], [-4.19, 4.17, 26.25], [-6.22, 0.11, 27.66], [-2.09, 0.0, 27.67], [-4.02, 4.1, 29.34], [-6.51, 6.36, 28.97], [-4.19, 0.13, 29.19], [-2.23, 6.27, 29.06], [-4.4, 6.31, 30.32], [-2.5, 7.52, 48.8], [-3.36, 5.8, 48.0], [-4.9, 6.88, 47.23], [-2.14, -0.08, 46.09], [-3.66, 0.98, 45.28], [-4.76, 7.74, 44.43], [-2.64, 0.45, 43.48], [-3.79, 7.28, 42.57], [-5.46, -0.23, 41.58], [-2.96, 0.61, 41.03], [-4.63, 1.44, 40.04], [-5.46, -0.23, 39.04], [-2.96, 0.61, 38.49], [-3.79, 7.28, 37.5], [-5.31, 0.06, 36.57], [-2.63, 1.24, 35.73], [-4.22, 2.27, 34.82], [-4.83, 0.48, 33.96], [-2.23, 1.37, 33.04], [-2.53, 7.87, 32.2], [-4.35, 0.07, 31.23], [-4.16, 4.18, 48.8], [-5.02, 2.47, 48.0], [-6.57, 3.55, 47.23], [-3.81, 4.92, 46.09], [-5.33, 5.98, 45.28], [-6.42, 4.41, 44.43], [-4.31, 5.45, 43.48], [-5.46, 3.94, 42.57], [-7.13, 4.77, 41.58], [-4.63, 5.61, 41.03], [-6.29, 6.44, 40.04], [-7.12, 4.77, 39.04], [-4.62, 5.61, 38.49], [-5.46, 3.94, 37.5], [-6.95, 5.16, 36.55], [-4.23, 6.25, 35.68], [-5.85, 7.3, 34.79], [-6.4, 5.39, 33.87], [-3.54, 6.28, 33.07], [-4.5, 4.56, 32.5], [-5.82, 5.45, 31.37], [-7.5, 5.85, 48.8], [-8.36, 4.13, 48.0], [-1.57, 5.21, 47.23], [-7.14, 6.59, 46.09], [-0.33, 7.64, 45.28], [-1.42, 6.08, 44.43], [-7.64, 7.12, 43.48], [-0.46, 5.61, 42.57], [-2.13, 6.44, 41.58], [-7.96, 7.27, 41.03], [-1.29, -0.22, 40.04], [-2.12, 6.44, 39.04], [-7.96, 7.28, 38.49], [-0.46, 5.61, 37.5], [-1.93, 6.77, 36.57], [-7.6, 8.01, 35.61], [-0.87, 0.82, 34.8], [-1.52, 7.41, 33.98], [-6.87, 7.76, 32.91], [-7.7, 6.01, 32.04], [-0.79, 7.31, 31.36], [-0.83, 2.52, 48.8], [-1.69, 0.8, 48.0], [-3.23, 1.88, 47.23], [-0.47, 3.26, 46.09], [-1.99, 4.31, 45.28], [-3.09, 2.74, 44.43], [-0.98, 3.78, 43.48], [-2.13, 2.28, 42.57], [-3.79, 3.11, 41.58], [-1.29, 3.94, 41.03], [-2.96, 4.78, 40.04], [-3.79, 3.11, 39.04], [-1.29, 3.94, 38.49], [-2.13, 2.28, 37.5], [-3.7, 3.33, 36.6], [-0.99, 4.51, 35.83], [-2.37, 5.74, 34.8], [-3.14, 3.85, 34.03], [-0.67, 4.95, 33.35], [-1.39, 3.16, 32.35], [-3.13, 3.73, 31.31], [-5.83, 0.85, 48.8], [-6.69, 7.47, 48.0], [-8.23, 0.21, 47.23], [-5.47, 1.59, 46.09], [-6.99, 2.64, 45.28], [-8.09, 1.08, 44.43], [-5.98, 2.12, 43.48], [-7.13, 0.61, 42.57], [-0.46, 1.44, 41.58], [-6.3, 2.27, 41.03], [-7.96, 3.11, 40.04], [-0.46, 1.44, 39.04], [-6.29, 2.28, 38.49], [-7.13, 0.61, 37.5], [-0.29, 1.78, 36.58], [-6.0, 2.92, 35.68], [-7.57, 4.05, 34.86], [-0.02, 2.42, 33.89], [-5.38, 2.76, 33.0], [-5.92, 1.02, 32.09], [-0.06, 4.21, 31.06]], "largest_force_eV_per_A": 0.054}, "notes_on_the_results": {"warnings": ["Alone, the slab of TiNiSn has states deep in its gap, as a face that isn't fully reconstructed does. Its bare levels, the dipole and the work may therefore be far from a real surface's, and so may the line-up where the crystals hardly bond.", "In the slab of HfO₂, the elements' potentials have shifted from the bulk's by amounts that differ by 0.37 eV, and their mean places its edges.", "The joined cell has next to no gap in r²SCAN, so the offsets depend on how the states there are filled.", "The joined cell has rearranged, moving an atom of O in HfO₂ by 2.8 Å, and another search could end elsewhere.", "Alone, the slab of HfO₂ has rearranged, moving an atom of Hf by 1.6 Å. Its bare levels are that slab's, and the work is measured against it.", "In the joined cell, through much of the slab of HfO₂, some distances between neighbours have changed by about 0.5 Å beyond any strain, so it may no longer have the structure that is named."]}, "run_times": ["structure search with the learned potential PET-MAD and D3 (201 atoms): 431 s on 16 vCPUs (Intel Xeon).", "r²SCAN+rVV10 potentials and edges of a bulk crystal in our DFT code, 2 runs (3 to 6 atoms): 4 to 7 s each on 16 vCPUs (AMD EPYC).", "HSE06 band edges of a bulk crystal in our DFT code, 2 runs (3 to 6 atoms): 7 to 9 s each on 16 vCPUs (AMD EPYC, Intel Xeon).", "r²SCAN+rVV10 relaxation of a slab in our DFT code, 3 runs (96 to 201 atoms): 77 to 3,559 s each on 16 vCPUs (Intel Xeon).", "r²SCAN+rVV10 single point of a slab in our DFT code (201 atoms): 597 s on 60 vCPUs (Intel Xeon).", "r²SCAN+rVV10 single point of a slab in our DFT code, 2 runs (96 to 105 atoms): 227 to 257 s each on 16 vCPUs (Intel Xeon)."]}